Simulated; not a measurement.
{"material": "P6₃mc CdSe(10-10) on P6₃/mmc WS₂(0001)", "family": "junctions of semiconductors and insulators", "design": {"substrate": "WS2", "film": "CdSe", "fit": 1}, "method": "One abrupt interface between two stoichiometric slabs in vacuum, at 0 K, with the film strained to the substrate. Each crystal was relaxed beforehand in r²SCAN+rVV10 in VASP. The learned potential PET-MAD ranked its faces and endings, and with D3 chose the arrangement, and but for a ferromagnet set the film's thinning and inner displacements and each slab's far face, which DFT holds as they are. r²SCAN+rVV10 in our DFT code (PAW, 480 eV, dipole correction) relaxed up to 6 Å on each side of the interface, and the same atoms of each slab alone, for up to three pairs of endings. The values are those of the pair with the highest work of separation less what its two cuts cost in the potential. Band edges are those of the unstrained bulk crystals in HSE06, plus any spin–orbit shift from r²SCAN in VASP, lined up by the atoms' potentials in each slab's middle, and followed to the interface along any field there.", "check_against_measurements": {"summary": "The valence offsets were compared with published measurements on 103 pairs, whatever face was measured, and the conduction offsets on 40, many of them derived from measured gaps. They were 0.91 and 0.93 eV off (root mean square). Half of the valence offsets were within 0.38 eV, but 19 missed by over 1 eV, and the worst by 3.9 eV. Sorted afterwards, those with a face that is said to be made neutral by a partly filled plane, or with a warning of a field, did no better than predicting no change, and those with a gap of over 6 eV were about 1.2 eV off. The work and the dipole are unchecked. About a fifth of the library was added after this comparison: most of its magnets, ordered alloys and semimetals, every crystal of over 24 atoms, and those with Pr, Nd or a noble gas.", "properties": {"valence offset": {"bar": "missed, with a mean error in a change of 0.92 eV, against a bar of 0.35 and 1.76 for predicting no change", "least_change_taken_as_resolved": "0.95 eV"}, "conduction offset": {"bar": "missed, with a mean error in a change of 0.70 eV, against a bar of 0.35 and 1.42 for predicting no change", "least_change_taken_as_resolved": "0.95 eV"}}}, "warnings": ["Nothing tests whether the two crystals would react, or whether this interface could be grown. Other faces, endings or oxygen contents can give very different values."], "substrate": {"formula": "WS2", "space_group": "P6_3/mmc", "lattice_lengths_A": [3.167, 3.167, 12.419], "face": "(0001)", "cells_in_the_ending": 1, "outer_planes_before_relaxing": "S, W at 1.6 Å", "hse06_gap_eV": 1.5, "spin_orbit_coupling_included": true, "bare_ionisation_energy_eV": 5.46, "bare_electron_affinity_eV": 3.95}, "film": {"formula": "CdSe", "space_group": "P6_3mc", "lattice_lengths_A": [4.328, 4.328, 7.049], "face": "(10-10)", "cells_in_the_ending": 1, "outer_planes_before_relaxing": "CdSe, CdSe at 1.2 Å", "hse06_gap_eV": 1.46, "spin_orbit_coupling_included": true, "bare_ionisation_energy_eV": 6.22, "bare_electron_affinity_eV": 4.76}, "fit": "2 cells of CdSe(10-10) on 7 of WS₂(0001), with [1-213] along [5-4-10], in 60.8 Å² and 132 atoms; the film is strained by +3.0% and −3.2% in the plane and +0.4% along its normal", "values": {"valence_offset_eV": -0.6, "conduction_offset_eV": -0.65, "work_of_separation_J_per_m2": 0.25, "shortest_distance_across_A": 3.32, "interface_dipole_eV": 0.16, "alignment": "staggered (type II), with the lower conduction edge in CdSe and the higher valence edge in WS₂"}, "standard_errors": {}, "definitions": {"valence_offset_eV": "The film's valence edge less the substrate's.", "conduction_offset_eV": "The film's conduction edge less the substrate's.", "work_of_separation_J_per_m2": "The energy to part the interface into two relaxed slabs, with the film still strained.", "shortest_distance_across_A": "The shortest distance between an atom of the substrate and one of the film.", "interface_dipole_eV": "How far joining raises the film's levels against the substrate's, from where a common vacuum level puts them."}, "search": ["the learned potential PET-MAD, with D3's dispersion, relaxed 32 placings, and has a work of separation of 0.30 J/m² for this one", "WS₂ ends, before relaxing and in one cell of its face, in S, W at 1.6 Å", "CdSe ends, before relaxing and in one cell of its face, in CdSe, CdSe at 1.2 Å"], "other_endings": [], "bonding": "shortest distance across 3.32 Å (Se–S, the film's atom first); contacts within 1.17 times their covalent radii and 0.7 Å of both atoms' shortest: none", "structure": {"cell_A": [[-1.584, 8.229, 0.0], [-6.335, -5.486, 0.0], [0.0, 0.0, 60.48]], "symbols": "S W S S W S S W S S W S S W S S W S S W S S W S S W S S W S S W S S W S S W S S W S S W S S W S S W S S W S S W S S W S S W S S W S S W S S W S S W S S W S S W S S W S Cd Se Cd Se Cd Se Cd Se Cd Se Cd Se Cd Se Cd Se Cd Se Cd Se Cd Se Cd Se Cd Se Cd Se Cd Se Cd Se Cd Se Cd Se Cd Se Cd Se Cd Se Cd Se Cd Se Cd Se", "substrate_atoms": 84, "positions_from_the_learned_potential_A": [[-3.17, -1.83, 7.76], [-4.75, -0.92, 9.32], [-3.17, -1.83, 10.89], [-4.75, -0.91, 13.94], [-3.17, -1.83, 15.5], [-4.75, -0.91, 17.06], [-3.17, -1.83, 20.15], [-4.75, -0.91, 21.71], [-3.17, -1.83, 23.27], [-4.75, -0.91, 26.32], [-3.17, -1.84, 27.89], [-4.75, -0.91, 29.46], [-4.75, 0.91, 7.76], [-6.34, 1.83, 9.32], [-4.75, 0.91, 10.89], [-6.33, 1.83, 13.94], [-4.75, 0.91, 15.5], [-6.33, 1.83, 17.06], [-4.75, 0.91, 20.15], [-6.33, 1.83, 21.71], [-4.75, 0.91, 23.27], [-6.33, 1.83, 26.32], [-4.75, 0.91, 27.89], [-6.36, 1.82, 29.44], [-1.58, 0.91, 7.76], [-3.17, 1.83, 9.32], [-1.58, 0.91, 10.89], [-3.17, 1.83, 13.94], [-1.58, 0.91, 15.5], [-3.17, 1.83, 17.06], [-1.58, 0.91, 20.15], [-3.17, 1.83, 21.71], [-1.58, 0.91, 23.27], [-3.17, 1.83, 26.33], [-1.58, 0.91, 27.88], [-3.16, 1.82, 29.45], [-3.17, 3.66, 7.76], [-4.75, 4.57, 9.32], [-3.17, 3.66, 10.89], [-4.75, 4.57, 13.94], [-3.17, 3.66, 15.5], [-4.75, 4.57, 17.06], [-3.17, 3.66, 20.15], [-4.75, 4.57, 21.71], [-3.17, 3.66, 23.27], [-4.75, 4.57, 26.33], [-3.17, 3.65, 27.89], [-4.75, 4.57, 29.47], [-6.33, 3.66, 7.76], [-6.34, -3.66, 9.32], [-6.33, 3.66, 10.89], [-6.33, -3.66, 13.94], [-6.33, 3.66, 15.5], [-6.33, -3.66, 17.06], [-6.33, 3.66, 20.15], [-6.33, -3.66, 21.71], [-6.33, 3.66, 23.27], [-6.33, -3.66, 26.32], [-6.33, 3.65, 27.89], [-6.33, -3.65, 29.44], [-6.33, -1.83, 7.76], [-1.58, 4.57, 9.32], [-6.33, -1.83, 10.89], [-1.58, 4.57, 13.94], [-6.33, -1.83, 15.5], [-1.58, 4.57, 17.06], [-6.33, -1.83, 20.15], [-1.58, 4.57, 21.71], [-6.33, -1.83, 23.27], [-1.59, 4.56, 26.32], [-6.33, -1.83, 27.88], [-1.58, 4.57, 29.45], [-1.58, 6.4, 7.76], [-1.58, -0.92, 9.32], [-1.58, 6.4, 10.89], [-1.58, -0.91, 13.94], [-1.58, 6.4, 15.5], [-1.58, -0.91, 17.06], [-1.58, 6.4, 20.15], [-1.58, -0.91, 21.71], [-1.58, 6.4, 23.27], [-1.59, -0.92, 26.32], [-1.59, 6.39, 27.88], [-1.59, -0.92, 29.44], [-5.27, 0.58, 51.85], [-6.05, -1.66, 52.72], [-1.94, 3.83, 51.33], [-2.83, 1.24, 51.2], [-3.13, 0.37, 48.7], [-4.01, -2.15, 48.81], [-6.29, -2.33, 47.49], [-0.82, 0.63, 47.46], [-5.1, 1.09, 44.99], [-5.97, -1.43, 45.01], [-1.93, 3.84, 43.72], [-2.8, 1.31, 43.7], [-3.12, 0.41, 41.23], [-3.99, -2.12, 41.25], [-6.29, -2.33, 39.96], [-0.82, 0.63, 39.94], [-5.1, 1.09, 37.46], [-5.97, -1.43, 37.49], [-1.93, 3.85, 36.19], [-2.8, 1.32, 36.21], [-3.09, 0.43, 33.74], [-4.0, -2.15, 33.68], [-6.43, -2.72, 32.96], [-0.88, 0.44, 32.39], [-1.32, -0.79, 51.85], [-3.68, 5.2, 52.72], [-4.31, -3.03, 51.33], [-6.79, 2.61, 51.2], [-7.09, 1.74, 48.7], [-1.63, 4.71, 48.81], [-3.91, 4.52, 47.49], [-4.78, 2.0, 47.46], [-1.14, -0.28, 44.99], [-3.6, 5.43, 45.01], [-4.31, -3.02, 43.72], [-6.76, 2.68, 43.7], [-7.08, 1.78, 41.23], [-1.62, 4.74, 41.25], [-3.91, 4.52, 39.96], [-4.78, 2.0, 39.94], [-1.14, -0.28, 37.46], [-3.6, 5.43, 37.49], [-4.3, -3.02, 36.19], [-6.76, 2.69, 36.2], [-7.06, 1.8, 33.73], [-1.67, 4.71, 33.68], [-4.08, 4.12, 32.82], [-4.85, 1.76, 32.37]], "relaxed_positions_A": [[-3.17, -1.83, 7.76], [-4.75, -0.92, 9.32], [-3.17, -1.83, 10.89], [-4.75, -0.91, 13.94], [-3.17, -1.83, 15.5], [-4.75, -0.91, 17.06], [-3.17, -1.83, 20.15], [-4.75, -0.91, 21.71], [-3.17, -1.83, 23.27], [-4.75, -0.91, 26.33], [-3.17, -1.83, 27.89], [-4.75, -0.92, 29.47], [-4.75, 0.91, 7.76], [-6.34, 1.83, 9.32], [-4.75, 0.91, 10.89], [-6.33, 1.83, 13.94], [-4.75, 0.91, 15.5], [-6.33, 1.83, 17.06], [-4.75, 0.91, 20.15], [-6.33, 1.83, 21.71], [-4.75, 0.91, 23.27], [-6.34, 1.83, 26.33], [-4.75, 0.91, 27.9], [-6.35, 1.82, 29.45], [-1.58, 0.91, 7.76], [-3.17, 1.83, 9.32], [-1.58, 0.91, 10.89], [-3.17, 1.83, 13.94], [-1.58, 0.91, 15.5], [-3.17, 1.83, 17.06], [-1.58, 0.91, 20.15], [-3.17, 1.83, 21.71], [-1.58, 0.91, 23.27], [-3.17, 1.82, 26.33], [-1.58, 0.91, 27.89], [-3.16, 1.82, 29.46], [-3.17, 3.66, 7.76], [-4.75, 4.57, 9.32], [-3.17, 3.66, 10.89], [-4.75, 4.57, 13.94], [-3.17, 3.66, 15.5], [-4.75, 4.57, 17.06], [-3.17, 3.66, 20.15], [-4.75, 4.57, 21.71], [-3.17, 3.66, 23.27], [-4.75, 4.56, 26.34], [-3.17, 3.65, 27.9], [-4.75, 4.57, 29.46], [-6.33, 3.66, 7.76], [-6.34, -3.66, 9.32], [-6.33, 3.66, 10.89], [-6.33, -3.66, 13.94], [-6.33, 3.66, 15.5], [-6.33, -3.66, 17.06], [-6.33, 3.66, 20.15], [-6.33, -3.66, 21.71], [-6.33, 3.66, 23.27], [-6.33, -3.66, 26.33], [-6.34, 3.65, 27.9], [-6.33, -3.65, 29.45], [-6.33, -1.83, 7.76], [-1.58, 4.57, 9.32], [-6.33, -1.83, 10.89], [-1.58, 4.57, 13.94], [-6.33, -1.83, 15.5], [-1.58, 4.57, 17.06], [-6.33, -1.83, 20.15], [-1.58, 4.57, 21.71], [-6.33, -1.83, 23.27], [-1.59, 4.56, 26.33], [-6.34, -1.83, 27.89], [-1.58, 4.57, 29.46], [-1.58, 6.4, 7.76], [-1.58, -0.92, 9.32], [-1.58, 6.4, 10.89], [-1.58, -0.91, 13.94], [-1.58, 6.4, 15.5], [-1.58, -0.91, 17.06], [-1.58, 6.4, 20.15], [-1.58, -0.91, 21.71], [-1.58, 6.4, 23.27], [-1.59, -0.92, 26.32], [-1.59, 6.4, 27.88], [-1.59, -0.93, 29.45], [-5.27, 0.6, 51.89], [-6.05, -1.64, 52.75], [-1.93, 3.84, 51.36], [-2.83, 1.25, 51.24], [-3.12, 0.38, 48.74], [-4.0, -2.14, 48.84], [-6.28, -2.32, 47.52], [-0.82, 0.64, 47.5], [-5.09, 1.11, 45.03], [-5.97, -1.42, 45.05], [-1.93, 3.85, 43.76], [-2.8, 1.32, 43.74], [-3.11, 0.42, 41.26], [-3.99, -2.1, 41.29], [-6.28, -2.32, 39.99], [-0.82, 0.64, 39.97], [-5.09, 1.11, 37.5], [-5.97, -1.42, 37.52], [-1.93, 3.86, 36.23], [-2.79, 1.34, 36.25], [-3.09, 0.42, 33.78], [-3.99, -2.14, 33.72], [-6.43, -2.74, 33.04], [-0.88, 0.43, 32.42], [-1.31, -0.77, 51.89], [-3.67, 5.21, 52.75], [-4.31, -3.01, 51.36], [-6.79, 2.62, 51.24], [-7.08, 1.75, 48.74], [-1.62, 4.72, 48.84], [-3.91, 4.54, 47.52], [-4.78, 2.01, 47.5], [-1.13, -0.27, 45.03], [-3.59, 5.44, 45.05], [-4.3, -3.01, 43.76], [-6.76, 2.7, 43.74], [-7.07, 1.79, 41.26], [-1.61, 4.76, 41.29], [-3.91, 4.54, 39.99], [-4.78, 2.01, 39.97], [-1.13, -0.27, 37.5], [-3.59, 5.44, 37.52], [-4.3, -3.01, 36.23], [-6.75, 2.7, 36.24], [-7.06, 1.8, 33.76], [-1.65, 4.72, 33.71], [-4.07, 4.1, 32.94], [-4.84, 1.76, 32.41]], "largest_force_eV_per_A": 0.037}, "run_times": ["structure search with the learned potential PET-MAD and D3 (132 atoms): 172 s on 16 vCPUs (AMD EPYC).", "r²SCAN+rVV10 potentials and edges of a bulk crystal in our DFT code, 2 runs (4 to 6 atoms): 6 to 7 s each on 16 vCPUs (AMD EPYC).", "HSE06 band edges of a bulk crystal in our DFT code, 2 runs (4 to 6 atoms): 10 to 26 s each on 16 vCPUs (AMD EPYC, Intel Xeon).", "r²SCAN+rVV10 relaxation of a slab in our DFT code, 3 runs (48 to 132 atoms): 58 to 720 s each on 16 vCPUs (AMD EPYC, Intel Xeon).", "r²SCAN+rVV10 single point of a slab in our DFT code, 3 runs (48 to 132 atoms): 48 to 328 s each on 16 vCPUs (AMD EPYC)."]}